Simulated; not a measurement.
{"formula": "Zr2NiSn", "space_group": "P2_1/m", "property": "Bader charges", "method": {"name": "r²SCAN, with Bader's analysis of the density", "program": "our DFT code", "known_error": "In our tests on over 100 crystals, our DFT code's and VASP's mean charges of an element differed by 0.01 e in the median, and by about 0.3 e at most, in perchlorates, where our DFT code's match a calculation with all the electrons."}, "notes": ["A Bader charge is not an oxidation state: in a salt it's usually smaller, and in an alloy it also counts how the atoms share the space.", "Our own script averages the atoms' charges, and gives any maximum of the density on a bond between two like atoms of a non-metal or metalloid to those atoms.", "Electrons between the atoms, as in an electride, count as an atom's unless the density has a maximum there.", "The values leave out spin–orbit coupling."], "structure": {"cell": {"a": 5.69, "b": 3.772, "c": 8.101, "beta": 112.73}, "sites": [["Zr", "2e", 0.198, 0.25, 0.4468], ["Zr", "2e", 0.2278, 0.25, 0.9031], ["Ni", "2e", 0.6778, 0.25, 0.3016], ["Sn", "2e", 0.6689, 0.25, 0.7919]], "relaxed_in": "r²SCAN", "starting_structure": "a guess, made by putting other elements into a known structure and scaling its cell"}, "values": {"mean_charges_e": {"Zr": 1.43, "Ni": -1.58, "Sn": -1.28}, "mean_basin_volumes_Å3": {"Zr": 16.1, "Ni": 20.2, "Sn": 27.8}}, "ground_state": {"method": "r²SCAN", "program": "our DFT code", "energy_above_hull_meV_per_atom": 141, "magnetic_order": "none"}, "run_times": {"this_property": ["Our DFT code, r²SCAN single point with Bader charges (8 atoms, 560 k-points): 14 s on 16 vCPUs (AMD EPYC)."]}}